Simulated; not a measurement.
{"formula": "LaNi6Al6", "space_group": "Immm", "property": "orbital make-up of the electronic states", "method": {"name": "r²SCAN, with Löwdin's projections of the states", "program": "our DFT code", "known_error": "In our tests on 61 crystals, our DFT code and VASP agreed within 0.05 eV on a centre and 1 point on a share nine times in ten, but another choice of orbitals often changes a share by 10 to 60% of itself, and typically moves a centre by 0.1 eV, or by 0.3 for an early metal's d and 0.7 for a metal's p."}, "notes": ["Our DFT code projects the states on free atoms' orbitals, made orthogonal by Löwdin's method, and our own script averages over energy, so counts and shares are approximate.", "A shell's centre is the mean energy of the middle 80% of its filled states, over all its element's atoms, and its marks are the means around their 10% and 90% points. Its count includes its share of the bonds, so a formally empty shell has one too.", "Energies are from the Fermi level, and states are counted down to −12 eV, or −17 for La 5d and Al 3p. A shell may have gaps between its marks, so its centre is a mean and needn't be a level. Weight in a distant band can pull a mark far out, and the centre too.", "Densities of states are of both spins, and are converged to about 5%, except beside narrow peaks and in dips. Those at the Fermi level are averaged over about 0.1 eV, so beside a steep edge they take in its tail.", "The rest of the states lies in shells that aren't named, such as most elements' outer s, or in no orbital, as between the atoms. Most metals' empty p shells aren't projected on, so their neighbours' counts and shares take in part of that weight.", "The d shell of La is wide enough to take in part of the neighbours' states, so its weight in the filled states and at the Fermi level can be too high.", "The f shell of La is empty in the free atom, so its count is mixed in from other states, and its weight in the filled states and at the Fermi level depends much on the projection."], "values": {"filled_shells": {"La 5d": {"electrons_per_atom": 2.8, "centre_eV": -2.87, "lower_mark_eV": -6.1, "upper_mark_eV": -0.5}, "La 4f": {"electrons_per_atom": 0.2, "centre_eV": -1.97, "lower_mark_eV": -4.2, "upper_mark_eV": -0.4}, "Ni 3d": {"electrons_per_atom": 8.8, "centre_eV": -2.1, "lower_mark_eV": -3.6, "upper_mark_eV": -0.9}, "Al 3p": {"electrons_per_atom": 2.3, "centre_eV": -3.81, "lower_mark_eV": -8.2, "upper_mark_eV": -0.8}}, "states_at_the_fermi_level_per_eV_per_atom": 0.56, "mean_states_per_eV_per_atom_in_ranges_from_the_fermi_level": {"−1.5 to 0 eV": 1.07, "−0.3 to 0 eV": 0.54, "0 to 0.3 eV": 0.57, "0 to 1.5 eV": 0.4}, "shares_at_the_fermi_level_percent": {"Ni 3d": 48, "Al 3p": 32, "La 5d": 10, "La 4f": 1, "the rest": 10}, "states_at_the_fermi_level_per_eV_per_atom_of_its_element": {"La 5d": 0.71, "La 4f": 0.072, "Ni 3d": 0.58, "Al 3p": 0.39}}, "structure": {"cell": {"a": 4.922, "b": 8.41, "c": 8.685}, "sites": [["La", "2a", 0, 0, 0], ["Ni", "4h", 0, 0.2618, 0.5], ["Ni", "8k", 0.25, 0.25, 0.25], ["Al", "4g", 0, 0.3443, 0], ["Al", "4i", 0, 0, 0.3506], ["Al", "4j", 0.5, 0, 0.2051]], "relaxed_in": "r²SCAN", "starting_structure": "a guess, made by putting other elements into a known structure and scaling its cell"}, "ground_state": {"method": "r²SCAN", "program": "our DFT code", "energy_above_hull_meV_per_atom": 121, "magnetic_order": "none"}, "notes_on_the_results": {"notes": ["Within 1.5 eV of the Fermi level the density of states, per eV and atom and averaged over about 0.1 eV, is highest (2.50) at −1.20 eV. It stays above half of that from −2.93 to −1.02 eV, which reaches beyond those 1.5 eV. Within 1.5 eV of the Fermi level it is lowest (0.28) at the upper end of that range."]}, "run_times": {"this_property": ["Our DFT code, r²SCAN single point with density of states (13 atoms, 8×8×8 k-mesh, 15×15×15 k-mesh for the density of states): 46 s on 16 vCPUs (AMD EPYC)."]}}